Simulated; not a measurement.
{"formula": "CaIr2As2", "space_group": "P3_221", "property": "orbital make-up of the electronic states", "method": {"name": "r²SCAN, with Löwdin's projections of the states", "program": "our DFT code", "known_error": "In our tests on 61 crystals, our DFT code and VASP agreed within 0.05 eV on a centre and 1 point on a share nine times in ten, but another choice of orbitals often changes a share by 10 to 60% of itself, and typically moves a centre by 0.1 eV, or by 0.3 for an early metal's d and 0.7 for a metal's p."}, "notes": ["Our DFT code projects the states on free atoms' orbitals, made orthogonal by Löwdin's method, and our own script averages over energy, so counts and shares are approximate.", "A shell's centre is the mean energy of the middle 80% of its filled states, over all its element's atoms, and its marks are the means around their 10% and 90% points. Its count includes its share of the bonds, so a formally empty shell has one too.", "Energies are from the valence-band top, and states are counted down to −12 eV, or −17 for As 4s and As 4p. A shell may have gaps between its marks, so its centre is a mean and needn't be a level. Weight in a distant band can pull a mark far out, and the centre too.", "The shares of the highest filled and the lowest empty state are means over any states that are degenerate with them. Those within 0.3 eV can differ, since a flatter band nearby can outweigh that state.", "The rest of the states lies in shells that aren't named, such as most elements' outer s, or in no orbital, as between the atoms. Most metals' empty p shells aren't projected on, so their neighbours' counts and shares take in part of that weight.", "The empty d shell of Ca is projected on for the shares, and not for the counts.", "The d shell of Ca is wide enough to take in part of the neighbours' states, so its weight in the filled states can be too high.", "These states are calculated without spin–orbit coupling, which would split Ir 5d."], "caution": "The crystal's structure or ground state is in some doubt; see the notes after the results.", "structure": {"cell": {"a": 6.856, "c": 7.332}, "sites": [["Ca", "3a", 0.3951, 0, "2/3"], ["Ir", "3a", 0.8683, 0, "2/3"], ["Ir", "3b", 0.4773, 0, "1/6"], ["As", "6c", 0.1088, 0.7682, 0.0447]], "relaxed_in": "r²SCAN", "starting_structure": "a guess, made by putting other elements into another crystal's structure, and relaxing or resizing it with learned potentials"}, "values": {"filled_shells": {"Ir 5d": {"electrons_per_atom": 8.0, "centre_eV": -3.24, "lower_mark_eV": -5.8, "upper_mark_eV": -1.3}, "As 4s": {"electrons_per_atom": 1.6, "centre_eV": -12.46, "lower_mark_eV": -13.5, "upper_mark_eV": -7.8}, "As 4p": {"electrons_per_atom": 3.7, "centre_eV": -4.68, "lower_mark_eV": -6.9, "upper_mark_eV": -1.2}}, "shares_within_0.3_eV_of_the_valence_band_top_percent": {"Ir 5d": 46, "As 4p": 30, "Ca 3d": 13, "As 4s": 2, "the rest": 9}, "shares_within_0.3_eV_of_the_conduction_band_bottom_percent": {"Ir 5d": 50, "As 4p": 27, "Ca 3d": 9, "As 4s": 5, "the rest": 9}, "shares_of_the_highest_filled_state_percent": {"Ir 5d": 44, "As 4p": 29, "Ca 3d": 16, "As 4s": 2, "the rest": 9}, "shares_of_the_lowest_empty_state_percent": {"Ir 5d": 70, "As 4s": 12, "As 4p": 8, "Ca 3d": 6, "the rest": 4}}, "ground_state": {"method": "r²SCAN", "program": "our DFT code", "energy_above_hull_meV_per_atom": 58, "magnetic_order": "none"}, "notes_on_the_results": {"notes": ["The remaining notes are on the crystal's structure and ground state.", "Learned potentials relaxed some other structures of this formula and put them higher, and DFT didn't calculate them, so one may still be lower.", "In r²SCAN, a gap as narrow as this crystal's is often half the real one, or less."]}, "run_times": {"this_property": ["Our DFT code, r²SCAN single point with density of states, 2 runs (15 atoms, 100 k-points, 800-point k-mesh for the density of states): 38 to 89 s each on 16 vCPUs.", "Of these, the runs added for the analysis of the shells (methods run: r²SCAN) used 24 vCPU-minutes.", "Of these, the runs added for the analysis of the band edges (methods run: r²SCAN) used 10 vCPU-minutes.", "A calculation may also rest on runs that weren't added for it."]}}